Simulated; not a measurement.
{"formula": "Na4SnSi2Se6", "space_group": "C2", "property": "Bader charges", "method": {"name": "r²SCAN, with Bader's analysis of the density", "program": "our DFT code", "known_error": "In our tests on over 100 crystals, our DFT code's and VASP's mean charges of an element differed by 0.01 e in the median, and by about 0.3 e at most, in perchlorates, where our DFT code's match a calculation with all the electrons."}, "notes": ["A Bader charge is not an oxidation state: in a salt it's usually smaller, and in an alloy it also counts how the atoms share the space.", "Our own script averages the atoms' charges, and gives any maximum of the density on a bond between two like atoms of a non-metal or metalloid to those atoms.", "The values leave out spin–orbit coupling.", "The remaining notes are on the crystal's structure and ground state.", "The gap in r²SCAN is typically 20 to 30% too narrow, by our tests.", "With spin–orbit coupling a gap in r²SCAN is usually too narrow, so it needn't be nearer the real one than the gap without."], "values": {"mean_charges_e": {"Na": 0.86, "Sn": 0.97, "Si": 1.68, "Se": -1.29}, "mean_basin_volumes_Å3": {"Na": 9.9, "Sn": 25.1, "Si": 10.8, "Se": 39.7}}, "structure": {"cell": {"a": 7.045, "b": 12.192, "c": 7.917, "beta": 107.39}, "sites": [["Na", "2a", 0, 0, 0], ["Na", "2a", 0, 0.3246, 0], ["Na", "2a", 0, 0.6518, 0], ["Na", "2b", 0, 0.4917, 0.5], ["Sn", "2b", 0, 0.1609, 0.5], ["Si", "4c", 0.0502, 0.8256, 0.6541], ["Se", "4c", 0.228, 0.8243, 0.255], ["Se", "4c", 0.237, 0.671, 0.7446], ["Se", "4c", 0.2351, 0.9803, 0.7472]], "relaxed_in": "r²SCAN", "starting_structure": "a guess, made by putting other elements into another crystal's structure, and relaxing or resizing it with learned potentials"}, "ground_state": {"method": "r²SCAN", "program": "our DFT code", "energy_above_hull_meV_per_atom": 0, "magnetic_order": "none"}, "run_times": {"this_property": ["Our DFT code, r²SCAN single point with Bader charges (13 atoms, 135 k-points): 45 s on 4 vCPUs (AMD EPYC)."]}}